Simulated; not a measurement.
{"reaction": "InF3 + SiH4 → In(SiH3)F2 + HF", "what": "Silylation in the gas: the SiH3 of SiH4 takes the place of F on In, and that leaves with its H.", "about": "One reaction of two uncharged molecules in the gas. The first is a precursor for atomic layer or chemical vapour deposition, a fragment of one or the product of its earlier exchanges, and the other a co-reactant, etchant, by-product or radical that it may meet. Such reactions run where doses overlap, and are only analogues of those on a surface. The reaction was listed by rule, so the same pair may react faster in another way, and its molecules may never have been made. Each is taken as a monomer, though some, such as BH3 and many of Al's, dimerise. Formulas show which atoms are joined, and no multiple bonds.", "method": {"program": "PySCF 2.15.1, in Gaussian basis sets with density fitting. Elements beyond Kr have scalar-relativistic core potentials, and lighter ones no relativity.", "search": "The learned potential OrbMol-v2 searched each molecule's shapes, conformers and spins. It sought the path from random guesses with the bonds half made, and by drawing the free molecules together, and followed each saddle down on both sides. Isomers of one complex are taken to interconvert freely.", "structures": "The lowest few forms of each molecule and the lowest path's saddles were relaxed in ωB97X-D3(BJ), in def2-TZVP with def2-SVP on C and H. So were that path's intermediates, and the reactants' complex and the deepest one where the potential binds them by over 34 kJ/mol, in one whole spin. That functional also gave the harmonic vibrations (by finite differences), the dipoles, the Mayer bond orders and the Hirshfeld charges, whose free atoms are spherical, spin-restricted Hartree–Fock ones.", "energies": "Single points on those structures in def2-TZVPD, with no counterpoise correction. ωB97M-V is the main method, and each molecule has the spin that is lowest in it. Open shells are unrestricted, and so is a singlet saddle, pair's complex or molecule with a partly filled d shell, where ωB97X-D3(BJ) finds that lower. Those states were tested for stability only in that functional, from which the others start. The d⁰ molecules of Cr, Ru and Os were tested too, unless a doubt says otherwise, but are taken as open shells only where all four functionals prefer that by 8 kJ/mol or more, since exact exchange favours it. Other singlet molecules are restricted and untested. r²SCAN has no exact exchange, and usually puts barriers too low. Spin–orbit coupling is left out, but for the levels of free O, OH and halogen atoms, which are from separate first-order PBE0 runs in our DFT code.", "CCSD(T)": "On restricted Hartree–Fock orbitals with a frozen core, in def2-TZVPP, plus MP2's change on going to def2-QZVPP. It isn't extrapolated to a complete basis. Transition metals' outer s and p shells, and the d shells of Ga to Br and In to I, are correlated in these valence bases with no counterpoise correction, which overbinds their saddles and complexes (by up to 26 kJ/mol, or 39%, in a few tests in MP2).", "thermal_terms": "Ideal gases at 1 bar, of rigid rotors with unscaled harmonic vibrations, each in one conformer. The entropy of modes under about 100 cm⁻¹ is damped by Grimme's formula. All the methods share these terms.", "rates": "Transition-state theory from the free reactants over each saddle, with Eckart's tunnelling. That is in series with their meeting, as hard spheres 5 Å across, and with the products' parting, by detailed balance with such a meeting (or for a single product, with its falling apart at kT/h). They're forward rates, in the limit of high pressure, with any complex in a steady state. An error of 10 kJ/mol changes one eightfold at 300 °C. The shared entropies' error can be tenfold too, and isn't in the spread."}, "known_errors": ["Against measurements on small molecules, ωB97M-V missed three of our five marks. Its reaction enthalpies are off by 7 kJ/mol on average (8%) in 27 cases with no transition metal, which passed, and by 20 (24%) in 14 with one, which missed. Its 16 rates of abstraction are off threefold on average, which passed. Its 12 other rates are off twentyfold, and their changes between like cases by 106%, which missed. The worst are its only two of transition metals: Ti(NMe2)4 with NH3 is ten million times too slow, for no known reason, and Fe(CO)4 with H2, which changes spin, 20,000 times too fast. Its 20 activation energies are off by 7 kJ/mol (42%), which missed. In that order CCSD(T), which lacks that Ti case, is off by 6%, 16%, elevenfold, eightfold and 21%. Four more cases have no calculated rate. Nearly all the rates are of silanes and germanes, and none is of Mo, W, Ru, Rh or Ir, nor of an exchange between centres, a silylation, an addition to an oxo or a transfer of O.", "In 47 random cases with a rate, most of them small, a separate search from other random starts gave one over ten times higher in 1 (2%), by 300,000 times, and over ten times lower in 2.", "DFT refines only the potential's lowest saddle for a stage, unless that fails. "], "molecules": {"InF3": {"spin": "singlet", "reacting_bonds": ["In–F 1.92 Å, order 0.91"], "charges_e": ["In +0.99"], "dipole_D": 0.01, "symmetry_number": 6}, "SiH4": {"spin": "singlet", "reacting_bonds": ["H–Si 1.48 Å, order 0.96"], "dipole_D": 0.0, "symmetry_number": 12}, "In(SiH3)F2": {"spin": "singlet", "reacting_bonds": ["In–Si 2.51 Å, order 0.95"], "charges_e": ["In +0.68"], "dipole_D": 4.82, "symmetry_number": 2}, "HF": {"spin": "singlet", "reacting_bonds": ["H–F 0.93 Å, order 0.97"], "dipole_D": 1.9, "symmetry_number": 1}}, "reaction_enthalpy_at_298_K_kJ_mol": {"ωB97M-V": -20.2, "PW6B95-D3(BJ)": -25.7, "PBE0-D3(BJ)": -33.4, "r²SCAN-D4": -19.4, "CCSD(T)": -19.8, "range": "14.0 kJ/mol, 59% of their mean size", "signs": "agree"}, "of_which_zero_point_kJ_mol": 2.7, "reaction_entropy_at_298_K_J_mol_K": 13.4, "ωB97M-V_reaction_free_energy_at_1_bar_kJ_mol": {"100 °C": -24.8, "200 °C": -25.8, "300 °C": -26.9, "400 °C": -28.1}, "paths": [{"whole_spin": "singlet", "tries": 216, "path": "The lowest found. A lower one may exist.", "stages": [{"saddle_between": "the reactants' complex and the products' complex, by descents in DFT", "imaginary_mode_cm-1": "1272i", "enthalpy_over_the_free_reactants_at_298_K_kJ_mol": {"ωB97M-V": 86.3, "PW6B95-D3(BJ)": 80.2, "PBE0-D3(BJ)": 66.0, "r²SCAN-D4": 62.8, "CCSD(T)": 87.7, "range": "24.9 kJ/mol, 33% of their mean size", "signs": "agree"}, "of_which_zero_point_kJ_mol": -3.7, "entropy_at_298_K_J_mol_K": -122.9, "parting": ["In–F 2.12 Å, order 0.46", "H–Si 1.82 Å, order 0.43"], "forming": ["In–Si 2.72 Å, order 0.54", "H–F 1.25 Å, order 0.35"], "other_bonds_between_the_two": ["In–H 2.00 Å, order 0.14"], "charge_on_the_first_reactants_atoms_e": -0.14, "structure_Å": "In 0.00 0.00 0.00; F 1.65 0.49 -1.23; F -0.65 1.50 1.03; F 0.15 -1.75 0.81; Si -1.06 -0.11 -2.51; H -0.81 -1.27 -3.40; H -2.18 -0.48 -1.58; H -1.44 1.12 -3.23; H 0.61 0.27 -1.89"}], "lowest_complexes_found": [{"what": "the products' complex", "enthalpy_over_the_free_reactants_at_298_K_kJ_mol": {"ωB97M-V": -80.1, "PW6B95-D3(BJ)": -81.9, "PBE0-D3(BJ)": -92.0, "r²SCAN-D4": -87.3, "range": "11.9 kJ/mol, 14% of their mean size", "signs": "agree"}, "entropy_at_298_K_J_mol_K": -105.8, "parting": ["In–F 2.34 Å, order 0.27", "H–Si 4.15 Å, order 0.00"], "forming": ["In–Si 2.51 Å, order 0.96", "H–F 1.00 Å, order 0.74"], "other_bonds_between_the_two": ["F–H 1.43 Å, order 0.21"], "charge_on_the_first_reactants_atoms_e": -0.22}]}], "rates": {"°C": [100, 200, 300, 400], "log10_rate_constant_cm3_per_molecule_and_s": {"ωB97M-V": [-24.4, -21.9, -20.2, -18.9], "PW6B95-D3(BJ)": [-23.6, -21.2, -19.6, -18.5], "PBE0-D3(BJ)": [-21.6, -19.7, -18.4, -17.4], "r²SCAN-D4": [-21.1, -19.3, -18.1, -17.1], "CCSD(T)": [-24.6, -22.1, -20.3, -19.1], "range": [3.5, 2.8, 2.2, 2.0]}, "ωB97M-V_log10_chance_per_collision": [-15.1, -12.6, -10.9, -9.7], "ωB97M-V_limited_at_300_°C_by": "a saddle", "ωB97M-V_tunnelling_factor_at_the_highest_saddle": [3.4, 2.0, 1.6, 1.4]}, "run_times": ["search over shapes, conformers and spins, with the learned potential OrbMol-v2, 4 runs (2 to 7 atoms): 12 to 22 s each on 4 vCPUs (AMD EPYC, Intel Xeon).", "ωB97X-D3(BJ) relaxations and vibrations, and single points in four functionals, in PySCF, 3 runs (2 to 5 atoms): 10 to 51 s each on 4 vCPUs (AMD EPYC).", "ωB97X-D3(BJ) relaxations and vibrations, and single points in four functionals, in PySCF (7 atoms): 110 s on 8 vCPUs (AMD EPYC).", "search for a reaction's path, with the learned potential OrbMol-v2, 2 runs (9 atoms): 217 to 381 s each on 16 vCPUs (AMD EPYC).", "ωB97X-D3(BJ) saddle search and vibrations, and single points in four functionals, in PySCF (9 atoms): 487 s on 8 vCPUs (AMD EPYC).", "ωB97X-D3(BJ) relaxation of a complex, its vibrations, and single points in four functionals, in PySCF (9 atoms): 321 s on 8 vCPUs (Intel Xeon).", "CCSD(T) in a triple-zeta basis, and MP2 in that and a quadruple-zeta one, in PySCF, 2 runs (7 to 9 atoms): 195 to 642 s each on 8 vCPUs (AMD EPYC).", "CCSD(T) in a triple-zeta basis, and MP2 in that and a quadruple-zeta one, in PySCF, 3 runs (2 to 5 atoms): 4 to 72 s each on 4 vCPUs (AMD EPYC)."]}